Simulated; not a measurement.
{"material": "Cmc2₁ Ca₃Ti₂O₇(110) on P-3m1 GeSb₄Te₇(0001)", "family": "junctions of semiconductors and insulators", "design": {"substrate": "GeSb4Te7", "film": "Ca3Ti2O7", "fit": 1}, "method": "Our DFT code. r²SCAN+rVV10 with PAW at 480 eV and a dipole correction, on two stoichiometric slabs that meet at one interface, in vacuum. A metal's slab is about 12 Å thick, and another's about 18 to 22 Å, or less in the densest crystals. The learned potential PET-MAD, with D3, thins the strained film, relaxes each slab's far face, and searches the placings of a few stored endings. It moves a magnetic metal, and some other magnets, only as a whole, and those thin as a usual metal does. For up to three pairs of endings, DFT then relaxes up to 6 Å on each side of the interface, with the rest of the film rigid, and the same atoms of each slab alone. The values are those of the pair with the highest work of separation less the cost of its two cuts, which is the potential's less what the bare slabs gain in DFT. Band edges are the unstrained bulk crystals' in HSE06, plus spin–orbit shifts from r²SCAN in VASP where an element is as heavy as Cu (in a magnet, only with Se, Br, Te or I). They are lined up by the atoms' potentials in each slab's middle, and followed to the interface along any field there. Where a metal's carriers enter r²SCAN's own bands, they are read just behind the relaxed atoms. The crystals were relaxed once beforehand in VASP's r²SCAN+rVV10, and PET-MAD ranked their faces.", "check_against_measurements": {"summary": "The valence offsets were compared with published measurements on 103 pairs, whatever face was measured, and the conduction offsets on 40, many of them derived from measured gaps. They were 0.91 and 0.93 eV off (root mean square). Half of the valence offsets were within 0.38 eV, but 19 missed by over 1 eV, and the worst by 3.9 eV. Sorted afterwards, those with a face that is said to be made neutral by a partly filled plane, or with a warning of a field, did no better than predicting no change, and those with a gap of over 6 eV were about 1.2 eV off. The work and the dipole are unchecked. About a fifth of the library was added after this comparison: most of its magnets, ordered alloys and semimetals, every crystal of over 24 atoms, and those with Pr, Nd or a noble gas.", "properties": {"valence offset": {"bar": "missed, with a mean error in a change of 0.92 eV, against a bar of 0.35 and 1.76 for predicting no change", "least_change_taken_as_resolved": "0.95 eV"}, "conduction offset": {"bar": "missed, with a mean error in a change of 0.70 eV, against a bar of 0.35 and 1.42 for predicting no change", "least_change_taken_as_resolved": "0.95 eV"}}}, "known_limit": "Our DFT code often warns that a k-mesh, which is shifted off Γ, lacks the crystal's symmetry. For 107 bulk crystals with that warning, the HSE06 gaps were within 0.1 eV of VASP's. Its effect on the slabs is untested.", "no_result": "The band edges of bulk GeSb₄Te₇ couldn't be calculated, so no DFT was run on the interface. The electrons did not reach self-consistency.", "run_times": ["r²SCAN+rVV10 potentials and edges of a bulk crystal in our DFT code, 2 runs (12 to 24 atoms): 9 to 17 s each on 16 vCPUs (AMD EPYC).", "HSE06 band edges of a bulk crystal in our DFT code (12 atoms): 36 s on 16 vCPUs (AMD EPYC).", "a step, with no result: 393 s on 16 vCPUs (AMD EPYC).", "HSE06 band edges of a bulk crystal in our DFT code (24 atoms): 19 s on 60 vCPUs (AMD EPYC).", "structure search with the learned potential PET-MAD and D3 (276 atoms): 842 s on 16 vCPUs (Intel Xeon)."]}